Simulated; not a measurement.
{"reaction": "Ru(EtCp)2 + HCOOH → Ru(EtCp)(HCOO) + EtCpH", "what": "Protolysis in the gas: the HCOO of HCOOH takes the place of EtCp on Ru, and that leaves with its H.", "abbreviations": {"EtCpH": "1-ethylcyclopentadiene, C7H10", "EtCp": "ethylcyclopentadienyl, C7H9", "HCOO": "formate"}, "about": "One reaction of two uncharged molecules in the gas. The first is a precursor for atomic layer or chemical vapour deposition, a fragment of one or the product of its earlier exchanges, and the other a co-reactant, etchant, by-product or radical that it may meet. Such reactions run where doses overlap, and are only analogues of those on a surface. The reaction was listed by rule, so the same pair may react faster in another way, and its molecules may never have been made. Each is taken as a monomer, though some, such as BH3 and many of Al's, dimerise. Formulas show which atoms are joined, and no multiple bonds.", "method": {"program": "PySCF 2.15.1, in Gaussian basis sets with density fitting. Elements beyond Kr have scalar-relativistic core potentials, and lighter ones no relativity.", "search": "The learned potential OrbMol-v2 searched each molecule's shapes, conformers and spins. It sought the path from random guesses with the bonds half made, and by drawing the free molecules together, and followed each saddle down on both sides. Isomers of one complex are taken to interconvert freely.", "structures": "The lowest few forms of each molecule and the lowest path's saddles were relaxed in ωB97X-D3(BJ), in def2-TZVP with def2-SVP on C and H. So were that path's intermediates, and the reactants' complex and the deepest one where the potential binds them by over 34 kJ/mol, in one whole spin. That functional also gave the harmonic vibrations (by finite differences), the dipoles, the Mayer bond orders and the Hirshfeld charges, whose free atoms are spherical, spin-restricted Hartree–Fock ones.", "energies": "Single points on those structures in def2-TZVPD, with no counterpoise correction. ωB97M-V is the main method, and each molecule has the spin that is lowest in it. Open shells are unrestricted, and so is a singlet saddle, pair's complex or molecule with a partly filled d shell, where ωB97X-D3(BJ) finds that lower. Those states were tested for stability only in that functional, from which the others start. The d⁰ molecules of Cr, Ru and Os were tested too, unless a doubt says otherwise, but are taken as open shells only where all four functionals prefer that by 8 kJ/mol or more, since exact exchange favours it. Other singlet molecules are restricted and untested. r²SCAN has no exact exchange, and usually puts barriers too low. Spin–orbit coupling is left out, but for the levels of free O, OH and halogen atoms, which are from separate first-order PBE0 runs in our DFT code.", "thermal_terms": "Ideal gases at 1 bar, of rigid rotors with unscaled harmonic vibrations, each in one conformer. The entropy of modes under about 100 cm⁻¹ is damped by Grimme's formula. All the methods share these terms.", "rates": "Transition-state theory from the free reactants over each saddle, with Eckart's tunnelling. That is in series with their meeting, as hard spheres 5 Å across, and with the products' parting, by detailed balance with such a meeting (or for a single product, with its falling apart at kT/h). They're forward rates, in the limit of high pressure, with any complex in a steady state. An error of 10 kJ/mol changes one eightfold at 300 °C. The shared entropies' error can be tenfold too, and isn't in the spread."}, "known_errors": ["Against measurements on small molecules, ωB97M-V missed three of our five marks. Its reaction enthalpies are off by 7 kJ/mol on average (8%) in 27 cases with no transition metal, which passed, and by 20 (24%) in 14 with one, which missed. Its 16 rates of abstraction are off threefold on average, which passed. Its 12 other rates are off twentyfold, and their changes between like cases by 106%, which missed. The worst are its only two of transition metals: Ti(NMe2)4 with NH3 is ten million times too slow, for no known reason, and Fe(CO)4 with H2, which changes spin, 20,000 times too fast. Its 20 activation energies are off by 7 kJ/mol (42%), which missed. In that order CCSD(T), which lacks that Ti case, is off by 6%, 16%, elevenfold, eightfold and 21%. Four more cases have no calculated rate. Nearly all the rates are of silanes and germanes, and none is of Mo, W, Ru, Rh or Ir, nor of an exchange between centres, a silylation, an addition to an oxo or a transfer of O.", "In 47 random cases with a rate, most of them small, a separate search from other random starts gave one over ten times higher in 1 (2%), by 300,000 times, and over ten times lower in 2.", "DFT refines only the potential's lowest saddle for a stage, unless that fails. "], "molecules": {"Ru(EtCp)2": {"spin": "singlet", "reacting_bonds": ["Ru–C 2.16 Å, order 0.49; summed over that group's 5 donor atoms, 2.42"], "charges_e": ["Ru +0.30"], "dipole_D": 0.2, "symmetry_number": 2}, "HCOOH": {"spin": "singlet", "reacting_bonds": ["H–O 0.97 Å, order 0.95"], "dipole_D": 1.52, "symmetry_number": 1}, "Ru(EtCp)(HCOO)": {"spin": "singlet", "reacting_bonds": ["Ru–O 2.17 Å, order 0.39; summed over that group's 2 donor atoms, 0.77"], "charges_e": ["Ru +0.37"], "dipole_D": 1.79, "symmetry_number": 1}, "EtCpH": {"spin": "singlet", "reacting_bonds": ["H–C 1.11 Å, order 0.92"], "dipole_D": 0.76, "symmetry_number": 1}}, "reaction_enthalpy_at_298_K_kJ_mol": {"ωB97M-V": 194.6, "PW6B95-D3(BJ)": 197.6, "PBE0-D3(BJ)": 201.1, "r²SCAN-D4": 185.0, "range": "16.1 kJ/mol, 8% of their mean size", "signs": "agree"}, "of_which_zero_point_kJ_mol": -6.0, "reaction_entropy_at_298_K_J_mol_K": 46.1, "ωB97M-V_reaction_free_energy_at_1_bar_kJ_mol": {"100 °C": 177.5, "200 °C": 173.1, "300 °C": 168.7, "400 °C": 164.4}, "paths": [{"whole_spin": "singlet", "tries": 224, "path": "The lowest that one search found. A lower one may exist.", "another_search": "Those tries were in two searches, and the other's path is 1.7 powers of ten slower at 300 °C in ωB97M-V.", "stages": [{"saddle_between": "the reactants' complex and the products' complex, by descents on the potential, whose saddle is like this one", "imaginary_mode_cm-1": "327i", "enthalpy_over_the_free_reactants_at_298_K_kJ_mol": {"ωB97M-V": 174.1, "PW6B95-D3(BJ)": 164.9, "PBE0-D3(BJ)": 170.5, "r²SCAN-D4": 150.7, "range": "23.4 kJ/mol, 14% of their mean size", "signs": "agree"}, "of_which_zero_point_kJ_mol": -3.7, "entropy_at_298_K_J_mol_K": -163.9, "parting": ["Ru–C 2.19 Å, order 0.48; summed over that group's 5 donor atoms, 2.09", "H–O 1.86 Å, order 0.08"], "forming": ["Ru–O 2.96 Å, order 0.11; summed over that group's 2 donor atoms, 0.16", "H–C 1.14 Å, order 0.81"], "charge_on_the_first_reactants_atoms_e": 0.56, "structure_Å": "Ru 0.00 0.00 0.00; C -0.25 -3.25 2.07; H -0.53 -4.31 2.01; H 0.02 -3.04 3.11; H -1.13 -2.63 1.84; C 0.91 -2.94 1.12; H 0.69 -3.32 0.11; H 1.82 -3.47 1.45; C 1.23 -1.47 1.03; C 1.94 -0.83 -0.05; H 2.36 -1.34 -0.92; C 2.08 0.57 0.26; H 2.58 1.32 -0.36; C 1.39 0.80 1.47; H 1.21 1.76 1.94; C 0.86 -0.46 1.94; H 0.23 -0.59 2.82; C -0.63 3.50 -0.75; H -0.47 4.54 -1.08; H 0.22 3.20 -0.12; H -1.52 3.48 -0.11; C -0.76 2.57 -1.95; H 0.15 2.60 -2.57; H -1.59 2.91 -2.60; C -1.04 1.14 -1.58; C -0.45 0.00 -2.14; H 0.34 0.00 -2.89; C -1.03 -1.18 -1.53; H -0.74 -2.21 -1.75; C -1.98 -0.77 -0.59; H -2.56 -1.41 0.08; C -2.16 0.71 -0.65; H -3.17 1.09 -0.89; O -2.32 -0.44 2.46; C -2.11 0.76 2.73; H -2.63 1.18 3.64; O -1.38 1.58 2.09; H -1.95 1.14 0.38"}], "lowest_complexes_found": [{"what": "the reactants' complex", "enthalpy_over_the_free_reactants_at_298_K_kJ_mol": {"ωB97M-V": -32.4, "PW6B95-D3(BJ)": -31.0, "PBE0-D3(BJ)": -32.0, "r²SCAN-D4": -33.3, "range": "2.3 kJ/mol, 7% of their mean size", "signs": "agree"}, "entropy_at_298_K_J_mol_K": -151.0, "parting": ["Ru–C 2.16 Å, order 0.49; summed over that group's 5 donor atoms, 2.44", "H–O 0.99 Å, order 0.87"], "forming": ["Ru–O 3.55 Å, order 0.00", "H–C 2.52 Å, order 0.03"], "charge_on_the_first_reactants_atoms_e": 0.05}]}], "rates": {"°C": [100, 200, 300, 400], "log10_rate_constant_cm3_per_molecule_and_s": {"ωB97M-V": [-39.4, -34.2, -30.7, -28.3], "PW6B95-D3(BJ)": [-38.1, -33.1, -29.9, -27.6], "PBE0-D3(BJ)": [-38.9, -33.8, -30.4, -28.0], "r²SCAN-D4": [-36.2, -31.6, -28.6, -26.5], "range": [3.2, 2.6, 2.1, 1.8]}, "ωB97M-V_log10_chance_per_collision": [-30.0, -24.8, -21.4, -18.9], "ωB97M-V_limited_at_300_°C_by": "a saddle", "ωB97M-V_tunnelling_factor_at_the_highest_saddle": [1.0, 1.0, 1.0, 1.0]}, "run_times": ["search over shapes, conformers and spins, with the learned potential OrbMol-v2 (33 atoms): 310 s on 16 vCPUs (AMD EPYC).", "ωB97X-D3(BJ) relaxations and vibrations, and single points in four functionals, in PySCF, 2 runs (21 to 33 atoms): 4,171 to 4,807 s each on 16 vCPUs (AMD EPYC, Intel Xeon).", "search over shapes, conformers and spins, with the learned potential OrbMol-v2, 3 runs (5 to 21 atoms): 21 to 162 s each on 4 vCPUs (AMD EPYC).", "ωB97X-D3(BJ) relaxations and vibrations, and single points in four functionals, in PySCF, 2 runs (5 to 17 atoms): 63 to 633 s each on 4 vCPUs (AMD EPYC).", "search for a reaction's path, with the learned potential OrbMol-v2, 2 runs (38 atoms): 2,329 to 2,869 s each on 16 vCPUs (AMD EPYC, Intel Xeon).", "ωB97X-D3(BJ) saddle search and vibrations, and single points in four functionals, in PySCF, 2 runs (38 atoms): 9,652 to 10,019 s each on 16 vCPUs (AMD EPYC).", "ωB97X-D3(BJ) relaxation of a complex, its vibrations, and single points in four functionals, in PySCF, 2 runs (38 atoms): 10,939 to 11,464 s each on 16 vCPUs (AMD EPYC, Intel Xeon)."]}